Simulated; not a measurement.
{"formula": "BaNiGa", "space_group": "P2_1/c", "property": "orbital make-up of the electronic states", "method": {"name": "r²SCAN, with Löwdin's projections of the states", "program": "our DFT code", "known_error": "In our tests on 61 crystals, our DFT code and VASP agreed within 0.05 eV on a centre and 1 point on a share nine times in ten, but another choice of orbitals often changes a share by 10 to 60% of itself, and typically moves a centre by 0.1 eV, or by 0.3 for an early metal's d and 0.7 for a metal's p."}, "notes": ["Our DFT code projects the states on free atoms' orbitals, made orthogonal by Löwdin's method, and our own script averages over energy, so counts and shares are approximate.", "A shell's centre is the mean energy of the middle 80% of its filled states, over all its element's atoms, and its marks are the means around their 10% and 90% points. Its count includes its share of the bonds, so a formally empty shell has one too.", "Energies are from the Fermi level, and states are counted down to −12 eV, or −17 for Ba 5p, Ga 4s and Ga 4p. A shell may have gaps between its marks, so its centre is a mean and needn't be a level. Weight in a distant band can pull a mark far out, and the centre too.", "Densities of states are of both spins, and are converged to about 5%, except beside narrow peaks and in dips. Those at the Fermi level are averaged over about 0.1 eV, so beside a steep edge they take in its tail.", "The rest of the states lies in shells that aren't named, such as most elements' outer s, or in no orbital, as between the atoms. Most metals' empty p shells aren't projected on, so their neighbours' counts and shares take in part of that weight.", "The empty d shell of Ba is projected on for the shares, and not for the counts.", "The d shell of Ba is wide enough to take in part of the neighbours' states, so its weight at the Fermi level can be too high.", "These states are calculated without spin–orbit coupling, which would split Ba 5p."], "structure": {"cell": {"a": 6.768, "b": 6.807, "c": 7.89, "beta": 123.09}, "sites": [["Ba", "4e", 0.1867, 0.1337, 0.3938], ["Ni", "4e", 0.3937, 0.5997, 0.3402], ["Ga", "4e", 0.3443, 0.6593, 0.6108]], "relaxed_in": "r²SCAN", "starting_structure": "a guess, made by putting other elements into another crystal's structure, and relaxing or resizing it with learned potentials"}, "values": {"filled_shells": {"Ba 5p": {"electrons_per_atom": 5.9, "centre_eV": -13.86, "lower_mark_eV": -14.1, "upper_mark_eV": -13.5}, "Ni 3d": {"electrons_per_atom": 9.0, "centre_eV": -1.71, "lower_mark_eV": -2.6, "upper_mark_eV": -1.0}, "Ga 4s": {"electrons_per_atom": 1.5, "centre_eV": -6.21, "lower_mark_eV": -7.3, "upper_mark_eV": -3.1}, "Ga 4p": {"electrons_per_atom": 2.8, "centre_eV": -1.86, "lower_mark_eV": -5.1, "upper_mark_eV": -0.3}}, "states_at_the_fermi_level_per_eV_per_atom": 0.66, "mean_states_per_eV_per_atom_in_ranges_from_the_fermi_level": {"−1.5 to 0 eV": 1.2, "−0.3 to 0 eV": 0.69, "0 to 0.3 eV": 0.69, "0 to 1.5 eV": 0.63}, "shares_at_the_fermi_level_percent": {"Ga 4p": 37, "Ni 3d": 27, "Ba 5d": 26, "Ga 4s": 2, "the rest": 9}, "states_at_the_fermi_level_per_eV_per_atom_of_its_element": {"Ba 5d": 0.51, "Ni 3d": 0.53, "Ga 4s": 0.035, "Ga 4p": 0.72}}, "ground_state": {"method": "r²SCAN", "program": "our DFT code", "energy_above_hull_meV_per_atom": 0, "magnetic_order": "none"}, "notes_on_the_results": {"notes": ["Within 1.5 eV of the Fermi level the density of states, per eV and atom and averaged over about 0.1 eV, is highest (4.23) at −1.45 eV. It stays above half of that from −1.73 to −1.27 eV, which reaches beyond those 1.5 eV. Within 1.5 eV of the Fermi level it is lowest (0.33) at −1.00 eV.", "The remaining notes are on the crystal's structure and ground state.", "An estimate puts this formula's other structure higher. It rests on a stored DFT result in our DFT code's r²SCAN+rVV10, shifted by a fit to the scale of our DFT code's r²SCAN. Only the shift depends on a structure that a learned potential relaxed."]}, "run_times": {"this_property": ["Our DFT code, r²SCAN single point with density of states, 2 runs (12 atoms, 180 k-points, 1,100-point k-mesh for the density of states): 63 to 76 s each on 16 vCPUs (AMD EPYC).", "Of these, the runs added for the analysis of the shells (methods run: r²SCAN) used 17 vCPU-minutes.", "Of these, the runs added for the analysis of the Fermi level (methods run: r²SCAN) used 20 vCPU-minutes.", "A calculation may also rest on runs that weren't added for it."]}}